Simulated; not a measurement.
{"series": "Thermal ALD from NiCp2 and SiH2I2", "what_changes": "the film or its face", "about": "These values are gathered from the members' own records, and the series may have further members that aren't given here. A pair of members is compared in the methods that have both. The methods disagree on it if two put it in opposite orders, each by more than any stated margin, and it's otherwise too close to tell if one is within that margin. Signs are counted likewise. A percentage is null where the mean size is within the margin. Agreement between methods doesn't show that they're right.", "quantities": [{"quantity": "the lowest temperature at which the precursor by itself goes on depositing its metal, or a carbide, nitride, oxide or phosphide of it, in K", "methods_and_checks": ["Our own mean-field simulations of thermal ALD on one face of the film, every 25 °C from 50 to 650 °C, with rate constants from plane-wave DFT: rev-vdW-DF2's structures and vibrations, and each functional's single points. Doses are 10 Pa of the precursor for 2 s and 100 Pa of each co-reactant for 10 s. optB88-vdW is close kin to rev-vdW-DF2, and RPBE has no dispersion, which can give a molecule a false barrier to landing. The model has only the film's own surface and buries free carbon only where a quantity says so, so it can miss the decomposition that ends a real window. It assumes that by-products never return, so that an uphill cycle can run, that a dose of Si or B limits itself, and that just one layer of a compound film can react in a cycle, and mixes freely. It also assumes that H and a co-reactant's own species don't crowd the precursor's, though in DFT's layers they do. Many windows rest on that, so a note gives rev-vdW-DF2's value with shared crowding where it differs. Each cycle has its own list of steps, whose choice can change a carbon-bearing precursor's growth hundreds of times, and decide whether there is any. A full layer can jam, since a step's products need their whole size in it, which can give a false lack of growth. Growth can be very sensitive to those sizes: making one residue 7% smaller cut one cycle's a hundredfold, and giving fragments that differ only in H their own sizes, in place of one, moved some onsets by over 200 K, in several functionals alike. Growth counts as the film's where it's near its composition, the precursor doesn't go on depositing with its residues, and no one foreign solid stays favoured, with over one atom a nm² of its foreign elements on the face, through all the doses (in unlimited growth, the precursor's) of the last cycle, or of most of the last ones where they swing. One usually is after some dose, so a real film may be impure. Growth doesn't count as self-limited where a longer dose of the precursor, or of a co-reactant with Al or Zn, was found to raise the deposit steeply, to several layers. All four functionals put every checked deposition from a halide, a carbonyl or RuO4 too far uphill, by about half of its enthalpy's mean size, so a lack of growth, or etching, may be false even where they agree. This model missed our pass mark against published processes (70% of each outcome right, and temperatures within 50 K, better than guessing their median and 75% in order). So did an earlier version, whose cases guided its changes. It ran at its own doses, on flat faces, and is fitted to no case, but wasn't built blind to any. Growth counted, self-limited or not, at any temperature that the paper tried, unless one foreign solid stayed favoured. The figures are rev-vdW-DF2's. Its new cases are too few for a pass. Of 6 processes that grew the metal, it grew it in 3, but all of those are just old cases with one more dose. In 6 that grew an oxide or a nitride, it grew no metal, but nothing else either. For 7 precursors, its temperatures of decomposition were a mean 219 K from the published ones (42% of the absolute temperature; +162 K with its sign), or 120 K (23%; +40 K) if their carbon can become graphite, against 85 K for guessing their median. Many of the published ones are only upper bounds, and one is disputed. On the old cases, which are no test of the changes, it grew the metal in 19 of the 24 that did (RPBE in 4, and rev-vdW-DF2 in 2 if every adsorbate crowds every other), and wrongly in 3 of the 11 that didn't. It was off by 78 K (16%; +58 K) in 18 lowest reported temperatures of growth, against 47 K for guessing, and by 267 K (50%; +255 K) in 8 of decomposition, or 126 K (24%; +37 K) with graphite, against 86 K. Temperatures outside 50 to 650 °C count as those ends, and without graphite 9 of the 15 precursors didn't decompose below 650 °C. Most of the processes that grew the metal burn the ligands of Ru, Rh or Ir, and none confirms the model's growth from a chloride, or of a silicide or an aluminide. The model also missed our pass mark on published processes for Co, Cu, Ni, Pt, W and four nitrides, with no silicide or aluminide among them. They were listed beforehand, but the model was then changed after runs on closely related cycles, and a few weren't calculated. In rev-vdW-DF2 it grew the metal in 13 of 15 that did (7 if every adsorbate crowds every other, and 4 in RPBE), though two of those were only a Cu precursor's own decomposition. The count stayed at 13 until more of nitrogen's steps were added, which made it 14, but that came after these results had been seen, so the gain is no test. It grew the metal in just 2 of 12 more that had been set aside as poorer tests. It grew a conducting nitride in 2 of 10 that did, and only from 450 °C. Of 28 that gave an oxide, another nitride or nothing, it wrongly grew the conductor in 11 (4 with that crowding), and nothing in 14. With O₂ or O₃ as the only co-reactant, all 12 processes of Co, Cu, Ni and W really gave oxides, but it gave the metal in 7. It was off by a mean 122 K (23% of the absolute temperature; +89 K with its sign) in 11 lowest reported temperatures of growth, most of all on the nitrides, against 79 K for guessing their median. In 11 temperatures of decomposition, many only bounds and none on Cu or Ni, it was off by 264 K (51%; +264 K), or 135 K (26%; +84 K) with graphite, against 66 K. Those figures count as 650 °C the 2 that didn't grow below that, and the 7 that didn't decompose (1 with graphite)."], "members": [{"member": "NiSi(010)", "note": "No temperature can be given in r²SCAN+rVV10 and RPBE. With shared crowding, 698 K. Any metal from the precursor by itself grows at this compound face's rates, though it would soon cover the face, so such growth may be false. The precursor's carbon has no sink in the model's main runs, so any that stays shuts the face, and limits the growth by assumption. A lack of deposition by the precursor alone, or a window's upper end, is therefore no sign that it's stable. In the other limit, if its carbon can also become graphite with no barrier, which may be too easy, the precursor alone first goes on depositing at 375 °C in rev-vdW-DF2. Only bare C atoms and chains become graphite, so any other fragments can jam the face, and delay that by over 100 K.", "rev-vdW-DF2": 723.0, "optB88-vdW": 723.0}, {"member": "NiSi(111)", "note": "No temperature can be given in rev-vdW-DF2, r²SCAN+rVV10, optB88-vdW and RPBE. With shared crowding, 898 K. The precursor's carbon has no sink in the model's main runs, so any that stays shuts the face, and limits the growth by assumption. A lack of deposition by the precursor alone, or a window's upper end, is therefore no sign that it's stable. In the other limit, if its carbon can also become graphite with no barrier, which may be too easy, the precursor alone first goes on depositing at 525 °C in rev-vdW-DF2. Only bare C atoms and chains become graphite, so any other fragments can jam the face, and delay that by over 100 K."}, {"member": "NiSi₂(111)", "note": "No temperature can be given in r²SCAN+rVV10 and RPBE. Any metal from the precursor by itself grows at this compound face's rates, though it would soon cover the face, so such growth may be false. The precursor's carbon has no sink in the model's main runs, so any that stays shuts the face, and limits the growth by assumption. A lack of deposition by the precursor alone, or a window's upper end, is therefore no sign that it's stable. In the other limit, if its carbon can also become graphite with no barrier, which may be too easy, the precursor alone first goes on depositing at 625 °C in rev-vdW-DF2. Only bare C atoms and chains become graphite, so any other fragments can jam the face, and delay that by over 100 K.", "rev-vdW-DF2": 923.0, "optB88-vdW": 898.0}, {"member": "δ-Ni₂Si(100)", "note": "No temperature can be given in rev-vdW-DF2, r²SCAN+rVV10, optB88-vdW and RPBE. With shared crowding, 798 K. The precursor's carbon has no sink in the model's main runs, so any that stays shuts the face, and limits the growth by assumption. A lack of deposition by the precursor alone, or a window's upper end, is therefore no sign that it's stable. In the other limit, if its carbon can also become graphite with no barrier, which may be too easy, the precursor alone first goes on depositing at 450 °C in rev-vdW-DF2. Only bare C atoms and chains become graphite, so any other fragments can jam the face, and delay that by over 100 K."}], "agreement": {"margin": 25.0, "optB88-vdW against rev-vdW-DF2": {"on_each_member's_sign": {"agree": 2, "disagree": 0}, "on_each_pair's_order": {"agree": 1, "disagree": 0}, "mean_difference": -12.5, "mean_absolute_difference_as_percent_of_the_mean_size": 1.5, "mean_absolute_difference_in_changes_between_members_as_percent_of_their_mean_size": 12.5}}}, {"quantity": "the lowest temperature at which one dose of the precursor by itself leaves a C atom a nm² in broken ligands, in K", "methods_and_checks": ["Our own mean-field simulations of thermal ALD on one face of the film, every 25 °C from 50 to 650 °C, with rate constants from plane-wave DFT: rev-vdW-DF2's structures and vibrations, and each functional's single points. Doses are 10 Pa of the precursor for 2 s and 100 Pa of each co-reactant for 10 s. optB88-vdW is close kin to rev-vdW-DF2, and RPBE has no dispersion, which can give a molecule a false barrier to landing. The model has only the film's own surface and buries free carbon only where a quantity says so, so it can miss the decomposition that ends a real window. It assumes that by-products never return, so that an uphill cycle can run, that a dose of Si or B limits itself, and that just one layer of a compound film can react in a cycle, and mixes freely. It also assumes that H and a co-reactant's own species don't crowd the precursor's, though in DFT's layers they do. Many windows rest on that, so a note gives rev-vdW-DF2's value with shared crowding where it differs. Each cycle has its own list of steps, whose choice can change a carbon-bearing precursor's growth hundreds of times, and decide whether there is any. A full layer can jam, since a step's products need their whole size in it, which can give a false lack of growth. Growth can be very sensitive to those sizes: making one residue 7% smaller cut one cycle's a hundredfold, and giving fragments that differ only in H their own sizes, in place of one, moved some onsets by over 200 K, in several functionals alike. Growth counts as the film's where it's near its composition, the precursor doesn't go on depositing with its residues, and no one foreign solid stays favoured, with over one atom a nm² of its foreign elements on the face, through all the doses (in unlimited growth, the precursor's) of the last cycle, or of most of the last ones where they swing. One usually is after some dose, so a real film may be impure. Growth doesn't count as self-limited where a longer dose of the precursor, or of a co-reactant with Al or Zn, was found to raise the deposit steeply, to several layers. All four functionals put every checked deposition from a halide, a carbonyl or RuO4 too far uphill, by about half of its enthalpy's mean size, so a lack of growth, or etching, may be false even where they agree. This model missed our pass mark against published processes (70% of each outcome right, and temperatures within 50 K, better than guessing their median and 75% in order). So did an earlier version, whose cases guided its changes. It ran at its own doses, on flat faces, and is fitted to no case, but wasn't built blind to any. Growth counted, self-limited or not, at any temperature that the paper tried, unless one foreign solid stayed favoured. The figures are rev-vdW-DF2's. Its new cases are too few for a pass. Of 6 processes that grew the metal, it grew it in 3, but all of those are just old cases with one more dose. In 6 that grew an oxide or a nitride, it grew no metal, but nothing else either. For 7 precursors, its temperatures of decomposition were a mean 219 K from the published ones (42% of the absolute temperature; +162 K with its sign), or 120 K (23%; +40 K) if their carbon can become graphite, against 85 K for guessing their median. Many of the published ones are only upper bounds, and one is disputed. On the old cases, which are no test of the changes, it grew the metal in 19 of the 24 that did (RPBE in 4, and rev-vdW-DF2 in 2 if every adsorbate crowds every other), and wrongly in 3 of the 11 that didn't. It was off by 78 K (16%; +58 K) in 18 lowest reported temperatures of growth, against 47 K for guessing, and by 267 K (50%; +255 K) in 8 of decomposition, or 126 K (24%; +37 K) with graphite, against 86 K. Temperatures outside 50 to 650 °C count as those ends, and without graphite 9 of the 15 precursors didn't decompose below 650 °C. Most of the processes that grew the metal burn the ligands of Ru, Rh or Ir, and none confirms the model's growth from a chloride, or of a silicide or an aluminide. The model also missed our pass mark on published processes for Co, Cu, Ni, Pt, W and four nitrides, with no silicide or aluminide among them. They were listed beforehand, but the model was then changed after runs on closely related cycles, and a few weren't calculated. In rev-vdW-DF2 it grew the metal in 13 of 15 that did (7 if every adsorbate crowds every other, and 4 in RPBE), though two of those were only a Cu precursor's own decomposition. The count stayed at 13 until more of nitrogen's steps were added, which made it 14, but that came after these results had been seen, so the gain is no test. It grew the metal in just 2 of 12 more that had been set aside as poorer tests. It grew a conducting nitride in 2 of 10 that did, and only from 450 °C. Of 28 that gave an oxide, another nitride or nothing, it wrongly grew the conductor in 11 (4 with that crowding), and nothing in 14. With O₂ or O₃ as the only co-reactant, all 12 processes of Co, Cu, Ni and W really gave oxides, but it gave the metal in 7. It was off by a mean 122 K (23% of the absolute temperature; +89 K with its sign) in 11 lowest reported temperatures of growth, most of all on the nitrides, against 79 K for guessing their median. In 11 temperatures of decomposition, many only bounds and none on Cu or Ni, it was off by 264 K (51%; +264 K), or 135 K (26%; +84 K) with graphite, against 66 K. Those figures count as 650 °C the 2 that didn't grow below that, and the 7 that didn't decompose (1 with graphite)."], "members": [{"member": "NiSi(010)", "note": "None up to 923 K in RPBE. Perhaps lower in rev-vdW-DF2, r²SCAN+rVV10 and optB88-vdW. Any metal from the precursor by itself grows at this compound face's rates, though it would soon cover the face, so such growth may be false. The precursor's carbon has no sink in the model's main runs, so any that stays shuts the face, and limits the growth by assumption. A lack of deposition by the precursor alone, or a window's upper end, is therefore no sign that it's stable. In the other limit, if its carbon can also become graphite with no barrier, which may be too easy, the precursor alone first goes on depositing at 375 °C in rev-vdW-DF2. Only bare C atoms and chains become graphite, so any other fragments can jam the face, and delay that by over 100 K.", "rev-vdW-DF2": 323.0, "r²SCAN+rVV10": 323.0, "optB88-vdW": 323.0}, {"member": "NiSi(111)", "note": "None up to 923 K in RPBE. Perhaps lower in rev-vdW-DF2, r²SCAN+rVV10 and optB88-vdW. The precursor's carbon has no sink in the model's main runs, so any that stays shuts the face, and limits the growth by assumption. A lack of deposition by the precursor alone, or a window's upper end, is therefore no sign that it's stable. In the other limit, if its carbon can also become graphite with no barrier, which may be too easy, the precursor alone first goes on depositing at 525 °C in rev-vdW-DF2. Only bare C atoms and chains become graphite, so any other fragments can jam the face, and delay that by over 100 K.", "rev-vdW-DF2": 323.0, "r²SCAN+rVV10": 323.0, "optB88-vdW": 323.0}, {"member": "NiSi₂(111)", "note": "None up to 923 K in RPBE. Perhaps lower in rev-vdW-DF2 and optB88-vdW. With shared crowding, 473 K. Any metal from the precursor by itself grows at this compound face's rates, though it would soon cover the face, so such growth may be false. The precursor's carbon has no sink in the model's main runs, so any that stays shuts the face, and limits the growth by assumption. A lack of deposition by the precursor alone, or a window's upper end, is therefore no sign that it's stable. In the other limit, if its carbon can also become graphite with no barrier, which may be too easy, the precursor alone first goes on depositing at 625 °C in rev-vdW-DF2. Only bare C atoms and chains become graphite, so any other fragments can jam the face, and delay that by over 100 K.", "rev-vdW-DF2": 323.0, "r²SCAN+rVV10": 348.0, "optB88-vdW": 323.0}, {"member": "δ-Ni₂Si(100)", "note": "None up to 923 K in RPBE. Perhaps lower in rev-vdW-DF2, r²SCAN+rVV10 and optB88-vdW. With shared crowding, 373 K. The precursor's carbon has no sink in the model's main runs, so any that stays shuts the face, and limits the growth by assumption. A lack of deposition by the precursor alone, or a window's upper end, is therefore no sign that it's stable. In the other limit, if its carbon can also become graphite with no barrier, which may be too easy, the precursor alone first goes on depositing at 450 °C in rev-vdW-DF2. Only bare C atoms and chains become graphite, so any other fragments can jam the face, and delay that by over 100 K.", "rev-vdW-DF2": 323.0, "r²SCAN+rVV10": 323.0, "optB88-vdW": 323.0}], "agreement": {"margin": 25.0, "all methods": {"on_each_member's_sign": {"agree": 4, "disagree": 0}, "on_each_pair's_order": {"agree": 0, "disagree": 0, "too_close_to_tell": 6}}, "r²SCAN+rVV10 against rev-vdW-DF2": {"on_each_member's_sign": {"agree": 4, "disagree": 0}, "on_each_pair's_order": {"agree": 0, "disagree": 0, "too_close_to_tell": 6}, "mean_difference": 6.25, "mean_absolute_difference_as_percent_of_the_mean_size": 1.9, "mean_absolute_difference_in_changes_between_members_as_percent_of_their_mean_size": null}, "optB88-vdW against rev-vdW-DF2": {"on_each_member's_sign": {"agree": 4, "disagree": 0}, "on_each_pair's_order": {"agree": 0, "disagree": 0, "too_close_to_tell": 6}, "mean_difference": 0.0, "mean_absolute_difference_as_percent_of_the_mean_size": 0.0, "mean_absolute_difference_in_changes_between_members_as_percent_of_their_mean_size": null}}}, {"quantity": "the lowest temperature at which the precursor by itself goes on depositing if its carbon can also become graphite with no barrier, in K", "methods_and_checks": ["Our own mean-field simulations of thermal ALD on one face of the film, every 25 °C from 50 to 650 °C, with rate constants from plane-wave DFT: rev-vdW-DF2's structures and vibrations, and each functional's single points. Doses are 10 Pa of the precursor for 2 s and 100 Pa of each co-reactant for 10 s. optB88-vdW is close kin to rev-vdW-DF2, and RPBE has no dispersion, which can give a molecule a false barrier to landing. The model has only the film's own surface and buries free carbon only where a quantity says so, so it can miss the decomposition that ends a real window. It assumes that by-products never return, so that an uphill cycle can run, that a dose of Si or B limits itself, and that just one layer of a compound film can react in a cycle, and mixes freely. It also assumes that H and a co-reactant's own species don't crowd the precursor's, though in DFT's layers they do. Many windows rest on that, so a note gives rev-vdW-DF2's value with shared crowding where it differs. Each cycle has its own list of steps, whose choice can change a carbon-bearing precursor's growth hundreds of times, and decide whether there is any. A full layer can jam, since a step's products need their whole size in it, which can give a false lack of growth. Growth can be very sensitive to those sizes: making one residue 7% smaller cut one cycle's a hundredfold, and giving fragments that differ only in H their own sizes, in place of one, moved some onsets by over 200 K, in several functionals alike. Growth counts as the film's where it's near its composition, the precursor doesn't go on depositing with its residues, and no one foreign solid stays favoured, with over one atom a nm² of its foreign elements on the face, through all the doses (in unlimited growth, the precursor's) of the last cycle, or of most of the last ones where they swing. One usually is after some dose, so a real film may be impure. Growth doesn't count as self-limited where a longer dose of the precursor, or of a co-reactant with Al or Zn, was found to raise the deposit steeply, to several layers. All four functionals put every checked deposition from a halide, a carbonyl or RuO4 too far uphill, by about half of its enthalpy's mean size, so a lack of growth, or etching, may be false even where they agree. This model missed our pass mark against published processes (70% of each outcome right, and temperatures within 50 K, better than guessing their median and 75% in order). So did an earlier version, whose cases guided its changes. It ran at its own doses, on flat faces, and is fitted to no case, but wasn't built blind to any. Growth counted, self-limited or not, at any temperature that the paper tried, unless one foreign solid stayed favoured. The figures are rev-vdW-DF2's. Its new cases are too few for a pass. Of 6 processes that grew the metal, it grew it in 3, but all of those are just old cases with one more dose. In 6 that grew an oxide or a nitride, it grew no metal, but nothing else either. For 7 precursors, its temperatures of decomposition were a mean 219 K from the published ones (42% of the absolute temperature; +162 K with its sign), or 120 K (23%; +40 K) if their carbon can become graphite, against 85 K for guessing their median. Many of the published ones are only upper bounds, and one is disputed. On the old cases, which are no test of the changes, it grew the metal in 19 of the 24 that did (RPBE in 4, and rev-vdW-DF2 in 2 if every adsorbate crowds every other), and wrongly in 3 of the 11 that didn't. It was off by 78 K (16%; +58 K) in 18 lowest reported temperatures of growth, against 47 K for guessing, and by 267 K (50%; +255 K) in 8 of decomposition, or 126 K (24%; +37 K) with graphite, against 86 K. Temperatures outside 50 to 650 °C count as those ends, and without graphite 9 of the 15 precursors didn't decompose below 650 °C. Most of the processes that grew the metal burn the ligands of Ru, Rh or Ir, and none confirms the model's growth from a chloride, or of a silicide or an aluminide. The model also missed our pass mark on published processes for Co, Cu, Ni, Pt, W and four nitrides, with no silicide or aluminide among them. They were listed beforehand, but the model was then changed after runs on closely related cycles, and a few weren't calculated. In rev-vdW-DF2 it grew the metal in 13 of 15 that did (7 if every adsorbate crowds every other, and 4 in RPBE), though two of those were only a Cu precursor's own decomposition. The count stayed at 13 until more of nitrogen's steps were added, which made it 14, but that came after these results had been seen, so the gain is no test. It grew the metal in just 2 of 12 more that had been set aside as poorer tests. It grew a conducting nitride in 2 of 10 that did, and only from 450 °C. Of 28 that gave an oxide, another nitride or nothing, it wrongly grew the conductor in 11 (4 with that crowding), and nothing in 14. With O₂ or O₃ as the only co-reactant, all 12 processes of Co, Cu, Ni and W really gave oxides, but it gave the metal in 7. It was off by a mean 122 K (23% of the absolute temperature; +89 K with its sign) in 11 lowest reported temperatures of growth, most of all on the nitrides, against 79 K for guessing their median. In 11 temperatures of decomposition, many only bounds and none on Cu or Ni, it was off by 264 K (51%; +264 K), or 135 K (26%; +84 K) with graphite, against 66 K. Those figures count as 650 °C the 2 that didn't grow below that, and the 7 that didn't decompose (1 with graphite)."], "members": [{"member": "NiSi(010)", "note": "No temperature can be given in RPBE. With shared crowding, 673 K. Any metal from the precursor by itself grows at this compound face's rates, though it would soon cover the face, so such growth may be false. The precursor's carbon has no sink in the model's main runs, so any that stays shuts the face, and limits the growth by assumption. A lack of deposition by the precursor alone, or a window's upper end, is therefore no sign that it's stable. In the other limit, if its carbon can also become graphite with no barrier, which may be too easy, the precursor alone first goes on depositing at 375 °C in rev-vdW-DF2. Only bare C atoms and chains become graphite, so any other fragments can jam the face, and delay that by over 100 K.", "rev-vdW-DF2": 648.0, "r²SCAN+rVV10": 673.0, "optB88-vdW": 673.0}, {"member": "NiSi(111)", "note": "No temperature can be given in RPBE. With shared crowding, 823 K. The precursor's carbon has no sink in the model's main runs, so any that stays shuts the face, and limits the growth by assumption. A lack of deposition by the precursor alone, or a window's upper end, is therefore no sign that it's stable. In the other limit, if its carbon can also become graphite with no barrier, which may be too easy, the precursor alone first goes on depositing at 525 °C in rev-vdW-DF2. Only bare C atoms and chains become graphite, so any other fragments can jam the face, and delay that by over 100 K.", "rev-vdW-DF2": 798.0, "r²SCAN+rVV10": 773.0, "optB88-vdW": 773.0}, {"member": "NiSi₂(111)", "note": "No temperature can be given in r²SCAN+rVV10 and RPBE. With shared crowding, none. Any metal from the precursor by itself grows at this compound face's rates, though it would soon cover the face, so such growth may be false. The precursor's carbon has no sink in the model's main runs, so any that stays shuts the face, and limits the growth by assumption. A lack of deposition by the precursor alone, or a window's upper end, is therefore no sign that it's stable. In the other limit, if its carbon can also become graphite with no barrier, which may be too easy, the precursor alone first goes on depositing at 625 °C in rev-vdW-DF2. Only bare C atoms and chains become graphite, so any other fragments can jam the face, and delay that by over 100 K.", "rev-vdW-DF2": 898.0, "optB88-vdW": 898.0}, {"member": "δ-Ni₂Si(100)", "note": "No temperature can be given in RPBE. With shared crowding, 748 K. The precursor's carbon has no sink in the model's main runs, so any that stays shuts the face, and limits the growth by assumption. A lack of deposition by the precursor alone, or a window's upper end, is therefore no sign that it's stable. In the other limit, if its carbon can also become graphite with no barrier, which may be too easy, the precursor alone first goes on depositing at 450 °C in rev-vdW-DF2. Only bare C atoms and chains become graphite, so any other fragments can jam the face, and delay that by over 100 K.", "rev-vdW-DF2": 723.0, "r²SCAN+rVV10": 748.0, "optB88-vdW": 723.0}], "agreement": {"margin": 25.0, "all methods": {"on_each_member's_sign": {"agree": 4, "disagree": 0}, "on_each_pair's_order": {"agree": 5, "disagree": 0, "too_close_to_tell": 1}}, "optB88-vdW against rev-vdW-DF2": {"on_each_member's_sign": {"agree": 4, "disagree": 0}, "on_each_pair's_order": {"agree": 6, "disagree": 0}, "mean_difference": 0.0, "mean_absolute_difference_as_percent_of_the_mean_size": 1.6, "mean_absolute_difference_in_changes_between_members_as_percent_of_their_mean_size": 18.2}, "r²SCAN+rVV10 against rev-vdW-DF2": {"on_each_member's_sign": {"agree": 3, "disagree": 0}, "on_each_pair's_order": {"agree": 2, "disagree": 0, "too_close_to_tell": 1}, "mean_difference": 8.33, "mean_absolute_difference_as_percent_of_the_mean_size": 3.5, "mean_absolute_difference_in_changes_between_members_as_percent_of_their_mean_size": 33.3}}}, {"quantity": "the width of the film's window of self-limited growth up to 400 °C, in K (25 for each temperature in it)", "methods_and_checks": ["Our own mean-field simulations of thermal ALD on one face of the film, every 25 °C from 50 to 650 °C, with rate constants from plane-wave DFT: rev-vdW-DF2's structures and vibrations, and each functional's single points. Doses are 10 Pa of the precursor for 2 s and 100 Pa of each co-reactant for 10 s. optB88-vdW is close kin to rev-vdW-DF2, and RPBE has no dispersion, which can give a molecule a false barrier to landing. The model has only the film's own surface and buries free carbon only where a quantity says so, so it can miss the decomposition that ends a real window. It assumes that by-products never return, so that an uphill cycle can run, that a dose of Si or B limits itself, and that just one layer of a compound film can react in a cycle, and mixes freely. It also assumes that H and a co-reactant's own species don't crowd the precursor's, though in DFT's layers they do. Many windows rest on that, so a note gives rev-vdW-DF2's value with shared crowding where it differs. Each cycle has its own list of steps, whose choice can change a carbon-bearing precursor's growth hundreds of times, and decide whether there is any. A full layer can jam, since a step's products need their whole size in it, which can give a false lack of growth. Growth can be very sensitive to those sizes: making one residue 7% smaller cut one cycle's a hundredfold, and giving fragments that differ only in H their own sizes, in place of one, moved some onsets by over 200 K, in several functionals alike. Growth counts as the film's where it's near its composition, the precursor doesn't go on depositing with its residues, and no one foreign solid stays favoured, with over one atom a nm² of its foreign elements on the face, through all the doses (in unlimited growth, the precursor's) of the last cycle, or of most of the last ones where they swing. One usually is after some dose, so a real film may be impure. Growth doesn't count as self-limited where a longer dose of the precursor, or of a co-reactant with Al or Zn, was found to raise the deposit steeply, to several layers. All four functionals put every checked deposition from a halide, a carbonyl or RuO4 too far uphill, by about half of its enthalpy's mean size, so a lack of growth, or etching, may be false even where they agree. This model missed our pass mark against published processes (70% of each outcome right, and temperatures within 50 K, better than guessing their median and 75% in order). So did an earlier version, whose cases guided its changes. It ran at its own doses, on flat faces, and is fitted to no case, but wasn't built blind to any. Growth counted, self-limited or not, at any temperature that the paper tried, unless one foreign solid stayed favoured. The figures are rev-vdW-DF2's. Its new cases are too few for a pass. Of 6 processes that grew the metal, it grew it in 3, but all of those are just old cases with one more dose. In 6 that grew an oxide or a nitride, it grew no metal, but nothing else either. For 7 precursors, its temperatures of decomposition were a mean 219 K from the published ones (42% of the absolute temperature; +162 K with its sign), or 120 K (23%; +40 K) if their carbon can become graphite, against 85 K for guessing their median. Many of the published ones are only upper bounds, and one is disputed. On the old cases, which are no test of the changes, it grew the metal in 19 of the 24 that did (RPBE in 4, and rev-vdW-DF2 in 2 if every adsorbate crowds every other), and wrongly in 3 of the 11 that didn't. It was off by 78 K (16%; +58 K) in 18 lowest reported temperatures of growth, against 47 K for guessing, and by 267 K (50%; +255 K) in 8 of decomposition, or 126 K (24%; +37 K) with graphite, against 86 K. Temperatures outside 50 to 650 °C count as those ends, and without graphite 9 of the 15 precursors didn't decompose below 650 °C. Most of the processes that grew the metal burn the ligands of Ru, Rh or Ir, and none confirms the model's growth from a chloride, or of a silicide or an aluminide. The model also missed our pass mark on published processes for Co, Cu, Ni, Pt, W and four nitrides, with no silicide or aluminide among them. They were listed beforehand, but the model was then changed after runs on closely related cycles, and a few weren't calculated. In rev-vdW-DF2 it grew the metal in 13 of 15 that did (7 if every adsorbate crowds every other, and 4 in RPBE), though two of those were only a Cu precursor's own decomposition. The count stayed at 13 until more of nitrogen's steps were added, which made it 14, but that came after these results had been seen, so the gain is no test. It grew the metal in just 2 of 12 more that had been set aside as poorer tests. It grew a conducting nitride in 2 of 10 that did, and only from 450 °C. Of 28 that gave an oxide, another nitride or nothing, it wrongly grew the conductor in 11 (4 with that crowding), and nothing in 14. With O₂ or O₃ as the only co-reactant, all 12 processes of Co, Cu, Ni and W really gave oxides, but it gave the metal in 7. It was off by a mean 122 K (23% of the absolute temperature; +89 K with its sign) in 11 lowest reported temperatures of growth, most of all on the nitrides, against 79 K for guessing their median. In 11 temperatures of decomposition, many only bounds and none on Cu or Ni, it was off by 264 K (51%; +264 K), or 135 K (26%; +84 K) with graphite, against 66 K. Those figures count as 650 °C the 2 that didn't grow below that, and the 7 that didn't decompose (1 with graphite)."], "members": [{"member": "NiSi(010)", "note": "Any metal from the precursor by itself grows at this compound face's rates, though it would soon cover the face, so such growth may be false. The precursor's carbon has no sink in the model's main runs, so any that stays shuts the face, and limits the growth by assumption. A lack of deposition by the precursor alone, or a window's upper end, is therefore no sign that it's stable. In the other limit, if its carbon can also become graphite with no barrier, which may be too easy, the precursor alone first goes on depositing at 375 °C in rev-vdW-DF2. Only bare C atoms and chains become graphite, so any other fragments can jam the face, and delay that by over 100 K. Growth counts as self-limited at 600 to 650 °C in rev-vdW-DF2; 600 to 650 °C in optB88-vdW, but may not be saturated, since at up to 100 K less the deposit rises steeply with a longer dose. ", "rev-vdW-DF2": 0.0, "r²SCAN+rVV10": 0.0, "optB88-vdW": 0.0, "RPBE": 0.0}, {"member": "NiSi(111)", "note": "The precursor's carbon has no sink in the model's main runs, so any that stays shuts the face, and limits the growth by assumption. A lack of deposition by the precursor alone, or a window's upper end, is therefore no sign that it's stable. In the other limit, if its carbon can also become graphite with no barrier, which may be too easy, the precursor alone first goes on depositing at 525 °C in rev-vdW-DF2. Only bare C atoms and chains become graphite, so any other fragments can jam the face, and delay that by over 100 K. ", "rev-vdW-DF2": 0.0, "r²SCAN+rVV10": 0.0, "optB88-vdW": 0.0, "RPBE": 0.0}, {"member": "NiSi₂(111)", "note": "Any metal from the precursor by itself grows at this compound face's rates, though it would soon cover the face, so such growth may be false. The precursor's carbon has no sink in the model's main runs, so any that stays shuts the face, and limits the growth by assumption. A lack of deposition by the precursor alone, or a window's upper end, is therefore no sign that it's stable. In the other limit, if its carbon can also become graphite with no barrier, which may be too easy, the precursor alone first goes on depositing at 625 °C in rev-vdW-DF2. Only bare C atoms and chains become graphite, so any other fragments can jam the face, and delay that by over 100 K. ", "rev-vdW-DF2": 0.0, "r²SCAN+rVV10": 0.0, "optB88-vdW": 0.0, "RPBE": 0.0}, {"member": "δ-Ni₂Si(100)", "note": "The precursor's carbon has no sink in the model's main runs, so any that stays shuts the face, and limits the growth by assumption. A lack of deposition by the precursor alone, or a window's upper end, is therefore no sign that it's stable. In the other limit, if its carbon can also become graphite with no barrier, which may be too easy, the precursor alone first goes on depositing at 450 °C in rev-vdW-DF2. Only bare C atoms and chains become graphite, so any other fragments can jam the face, and delay that by over 100 K. Near or below the simulated amounts of Si*, DFT's layers rebuild the face or react, so their saturation is unsure, and a real face may go on reacting.", "rev-vdW-DF2": 0.0, "r²SCAN+rVV10": 0.0, "optB88-vdW": 0.0, "RPBE": 0.0}], "agreement": {"margin": 25.0, "all methods but RPBE": {"on_each_member's_sign": {"agree": 0, "disagree": 0, "too_close_to_tell": 4}, "on_each_pair's_order": {"agree": 0, "disagree": 0, "too_close_to_tell": 6}}, "all methods": {"on_each_member's_sign": {"agree": 0, "disagree": 0, "too_close_to_tell": 4}, "on_each_pair's_order": {"agree": 0, "disagree": 0, "too_close_to_tell": 6}}, "r²SCAN+rVV10 against rev-vdW-DF2": {"on_each_member's_sign": {"agree": 0, "disagree": 0, "too_close_to_tell": 4}, "on_each_pair's_order": {"agree": 0, "disagree": 0, "too_close_to_tell": 6}, "mean_difference": 0.0, "mean_absolute_difference_as_percent_of_the_mean_size": null, "mean_absolute_difference_in_changes_between_members_as_percent_of_their_mean_size": null}, "optB88-vdW against rev-vdW-DF2": {"on_each_member's_sign": {"agree": 0, "disagree": 0, "too_close_to_tell": 4}, "on_each_pair's_order": {"agree": 0, "disagree": 0, "too_close_to_tell": 6}, "mean_difference": 0.0, "mean_absolute_difference_as_percent_of_the_mean_size": null, "mean_absolute_difference_in_changes_between_members_as_percent_of_their_mean_size": null}, "RPBE against rev-vdW-DF2": {"on_each_member's_sign": {"agree": 0, "disagree": 0, "too_close_to_tell": 4}, "on_each_pair's_order": {"agree": 0, "disagree": 0, "too_close_to_tell": 6}, "mean_difference": 0.0, "mean_absolute_difference_as_percent_of_the_mean_size": null, "mean_absolute_difference_in_changes_between_members_as_percent_of_their_mean_size": null}}}]}